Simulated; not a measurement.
{"series": "Adsorption of AlMe3 on wurtzite ZnO(10-10), beyond DFT", "what_changes": "how the surface is ended", "about": "These values are gathered from the members' own records, and the series may have further members that aren't given here. A pair of members is compared in the methods that have both. The methods disagree on it if two put it in opposite orders, each by more than any stated margin, and it's otherwise too close to tell if one is within that margin. Signs are counted likewise. A percentage is null where the mean size is within the margin. Agreement between methods doesn't show that they're right.", "quantities": [{"quantity": "adsorption energy, in eV", "methods_and_checks": ["Plane-wave PAW DFT, with one adsorbate in a periodic slab's cell. A learned potential proposed the poses, r²SCAN+rVV10 relaxed the best, and the other functionals took its lowest structure, which they relaxed again on metals and left as it was elsewhere, so another form may be lower in them. Each value is for the lowest structure found in which the adsorbate stays whole, counted from the clean slab and the free adsorbate, and is negative for binding. A member that reacted in every start, or in effect in its lowest structure, is missing. Reactions weren't searched for and no barrier was calculated, so a member with no remark on a lower product may be only metastable too. Members can also differ in their cell, as each one's coverage shows, and unlike surfaces in their slab's thickness and in how fully they're ended. The methods beyond DFT are single points on r²SCAN+rVV10's structures. The RPA takes the whole slab and PBEsol's orbitals, and rSE adds renormalised single excitations. A CCSD(T)-corrected value is RPA+rSE's on the slab, or failing that r²SCAN+rVV10's, plus CCSD(T)'s difference from it on a capped cluster."], "members": [{"member": "bare wurtzite ZnO(10-10)", "note": "0.7 per nm²; Al bonded to the surface's O at 1.81 Å; counted from the monomer, though its vapour can be largely dimers; the search also met a lower product of a reaction, at -2.85 eV in r²SCAN+rVV10; in r²SCAN+rVV10 its class is unchecked against measurements; in RPA+rSE its class is unchecked against measurements", "RPA+rSE": -2.23, "RPA": -2.16, "r²SCAN+rVV10": -2.49, "rev-vdW-DF2": -2.15, "RPBE-D3": -2.31, "HSE06-D3": -2.57, "ωB97M-V": -2.5}, {"member": "fluorinated wurtzite ZnO(10-10), with 11.9 F per nm²", "note": "0.7 per nm²; Al bonded to the surface's F at 1.78 Å, with 1 Zn–O bond of the slab opened; counted from a metastable form of the clean slab; counted from the monomer, though its vapour can be largely dimers; in r²SCAN+rVV10 its class is unchecked against measurements; in RPA+rSE its class is unchecked against measurements", "RPA+rSE": -1.33, "RPA": -1.28, "r²SCAN+rVV10": -1.64, "rev-vdW-DF2": -1.49, "RPBE-D3": -1.45, "HSE06-D3": -1.6, "ωB97M-V": -1.55}, {"member": "hydroxylated wurtzite ZnO(10-10), with 3.0 terminal OH, 3.0 bridging OH and 3.0 H₂O per nm²", "note": "0.7 per nm²; Al bonded to the surface's O at 1.87 Å, with 1 O–H bond of the slab opened; counted from the monomer, though its vapour can be largely dimers; in r²SCAN+rVV10 its class is unchecked against measurements; in RPA+rSE its class is unchecked against measurements", "RPA+rSE": -1.5, "RPA": -1.3, "r²SCAN+rVV10": -1.63, "rev-vdW-DF2": -1.35, "RPBE-D3": -1.47, "HSE06-D3": -1.62, "ωB97M-V": -1.59}], "agreement": {"margin": 0.05, "all methods": {"on_each_member's_sign": {"agree": 3, "disagree": 0}, "on_each_pair's_order": {"agree": 2, "disagree": 1}}, "RPA against RPA+rSE": {"on_each_member's_sign": {"agree": 3, "disagree": 0}, "on_each_pair's_order": {"agree": 2, "disagree": 0, "too_close_to_tell": 1}, "mean_difference": 0.107, "mean_absolute_difference_as_percent_of_the_mean_size": 6.3, "mean_absolute_difference_in_changes_between_members_as_percent_of_their_mean_size": 16.7}, "r²SCAN+rVV10 against RPA+rSE": {"on_each_member's_sign": {"agree": 3, "disagree": 0}, "on_each_pair's_order": {"agree": 2, "disagree": 0, "too_close_to_tell": 1}, "mean_difference": -0.233, "mean_absolute_difference_as_percent_of_the_mean_size": 13.8, "mean_absolute_difference_in_changes_between_members_as_percent_of_their_mean_size": 20.0}, "rev-vdW-DF2 against RPA+rSE": {"on_each_member's_sign": {"agree": 3, "disagree": 0}, "on_each_pair's_order": {"agree": 2, "disagree": 1}, "mean_difference": 0.0233, "mean_absolute_difference_as_percent_of_the_mean_size": 7.7, "mean_absolute_difference_in_changes_between_members_as_percent_of_their_mean_size": 34.4}, "RPBE-D3 against RPA+rSE": {"on_each_member's_sign": {"agree": 3, "disagree": 0}, "on_each_pair's_order": {"agree": 2, "disagree": 0, "too_close_to_tell": 1}, "mean_difference": -0.0567, "mean_absolute_difference_as_percent_of_the_mean_size": 4.5, "mean_absolute_difference_in_changes_between_members_as_percent_of_their_mean_size": 16.7}, "HSE06-D3 against RPA+rSE": {"on_each_member's_sign": {"agree": 3, "disagree": 0}, "on_each_pair's_order": {"agree": 2, "disagree": 0, "too_close_to_tell": 1}, "mean_difference": -0.243, "mean_absolute_difference_as_percent_of_the_mean_size": 14.4, "mean_absolute_difference_in_changes_between_members_as_percent_of_their_mean_size": 24.4}, "ωB97M-V against RPA+rSE": {"on_each_member's_sign": {"agree": 3, "disagree": 0}, "on_each_pair's_order": {"agree": 2, "disagree": 0, "too_close_to_tell": 1}, "mean_difference": -0.193, "mean_absolute_difference_as_percent_of_the_mean_size": 11.5, "mean_absolute_difference_in_changes_between_members_as_percent_of_their_mean_size": 20.0}}}]}